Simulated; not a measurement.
{"title": "Diffusion of Os through TaSi₂, as an interstitial", "series": ["Guests in TaSi₂, between the sites", "Os in silicides, between the sites"], "method": "Plane-wave PAW DFT in our DFT code, in a neutral periodic cell of the ideal crystal, of fixed size, at 0 K, with no zero-point energy or spin–orbit coupling. The learned potential PET-OMat-S 1.0 proposed starting structures, and gives none of the values. r²SCAN relaxed them with quicker settings: a 2×2×2 k-mesh, a smearing of 0.2 eV, coarser grids, larger cores for a host's late metals, and plane waves that fade out around 390 eV. r²SCAN's energies are single points at those structures, on a 5×5×5 mesh (interpolated from a coarser one) with that cutoff at 570 eV and a search for lower electronic and magnetic states, and are extrapolated from a smearing of 0.1 eV to none. PBEsol, RPBE and optB86b-vdW gave single points on the coarse mesh, with spin only where r²SCAN has moments and with those structures stretched to each one's own lattice, and take r²SCAN's correction for the mesh. Tantalum has 13 valence electrons.", "search": "The potential found 8 forms and tried 35 paths between them. r²SCAN then made 12 relaxations, screened the saddles that could matter by single points, and made 4 climbing-image elastic bands, from bent starts. No saddle's vibrations were calculated. The search lets the guest push out a host atom that stays near, but adds no other defect to the ideal crystal. This is diffusion through the perfect lattice, while in a real film grain boundaries are often much faster.", "definitions": "The migration barrier is the highest saddle of the lowest path found on which the guest can travel without end, over the defect's lowest form. The highest saddle over the guest's own element is the solution energy plus the barrier. The guest comes from hexagonal close-packed Os. A relaxation volume is by how much the defect would swell the crystal at a fixed shape (which the bulk modulus also assumes), and directions are on the conventional cell's three axes.", "known_errors": "Interstitials' barriers in compounds haven't been checked against measurements. In tests, a final mesh 1.6 times as dense moved 9 barriers by 0.01 eV on average (0.4% of their size, and 0.03 eV at most), and 21 vacancies' formation energies by 0.03 eV on average (1.4% of their size, and 0.13 eV at most). Cells of twice the size moved 14 barriers by 0.09 eV on average (3.0% of their size, and 0.39 eV at most), and 12 vacancies' formation energies by 0.07 eV on average (2.3% of their size, and 0.29 eV at most). VASP in our DFT code's place moved 7 barriers by 0.01 eV on average (0.3% of their size, and 0.02 eV at most), and 4 vacancies' formation energies by 0.01 eV on average (0.3% of their size, and 0.02 eV at most). The search can miss a lower path or form. Of 53 routes that a test searched again, twice as hard and with other potentials, 4 ended with a saddle or a resting form over 0.1 eV lower, and 2 with one that much higher, by up to 23% of the barrier. ", "host": {"name": "TaSi₂", "structure": "CrSi₂ type", "space_group": "P6_222 (180)", "r²SCAN lattice constants, Å": [4.777, 4.777, 6.556], "r²SCAN bulk modulus, GPa": 196, "supercell": "162 sites, at least 13.11 Å from their images", "formation energy, eV per atom": {"r²SCAN": -0.46, "PBEsol": -0.58, "RPBE": -0.44, "optB86b-vdW": -0.45}, "r²SCAN mean Bader charges, e": {"Ta": 0.94, "Si": -0.47}, "r²SCAN chemical potentials, in eV from the pure elements'": {"Ta-rich": {"Ta": 0.0, "Si": -0.69}, "Si-rich": {"Ta": -1.38, "Si": 0.0}}}, "values": {"migration barrier, eV": {"r²SCAN": 2.14, "PBEsol": 2.01, "RPBE": 2.08, "optB86b-vdW": 2.08}, "solution energy, eV": {"r²SCAN": 3.43, "PBEsol": 3.58, "RPBE": 3.19, "optB86b-vdW": 3.31}, "highest saddle over the guest's own element, eV": {"r²SCAN": 5.58, "PBEsol": 5.59, "RPBE": 5.27, "optB86b-vdW": 5.39}, "directions": "That barrier is for travel along [0 0 1] or any equivalent.", "migration barrier in all three dimensions, eV": {"r²SCAN": 2.17, "PBEsol": 2.14, "RPBE": 2.18, "optB86b-vdW": 2.18}, "agreement": "r²SCAN, PBEsol, RPBE and optB86b-vdW put the migration barrier from 2.01 to 2.14 eV, a spread of 6% of r²SCAN's value."}, "rates": {"about": "Each is log₁₀ of a rate in s⁻¹, as ν exp(−E/kT) with that functional's energy. ν is 2.5 THz, the frequency in a sine-shaped well of the limiting hop's r²SCAN height, length and mass. That leaves out the entropy and the number of equivalent hops, which can add two or more decades, and an error of 0.1 eV is 0.75 decades at 400 °C.", "one interstitial's passages over the highest saddle": {"100 °C": {"r²SCAN": -16.5, "PBEsol": -14.8, "RPBE": -15.7, "optB86b-vdW": -15.7}, "400 °C": {"r²SCAN": -3.6, "PBEsol": -2.7, "RPBE": -3.2, "optB86b-vdW": -3.2}, "800 °C": {"r²SCAN": 2.3, "PBEsol": 2.9, "RPBE": 2.6, "optB86b-vdW": 2.6}}}, "the lowest form, in r²SCAN": {"form": "The guest lies off the sites, 1.78 Å from the nearest.", "guest's nearest atoms' distances, Å": {"Si": [2.22, 2.22, 2.22, 2.22], "Ta": [2.73, 2.73, 2.73, 2.73]}, "guest's Bader charge, e": -3.12, "guest's Bader volume, Å³": 22.1, "guest's moment, μB": 0.0, "relaxation volume, Å³": 23.5, "atoms around the guest (x y z from it, Å)": "Si 1.58 0.81 -1.33; Si -1.58 -0.81 -1.33; Si -1.58 0.80 1.34; Si 1.58 -0.80 1.34; Ta -1.29 2.15 -1.09; Ta 1.29 -2.15 -1.09; Ta 1.29 2.15 1.09; Ta -1.29 -2.15 1.09; Ta 0.00 0.00 -3.22; Ta 0.00 0.00 3.23"}, "the highest saddle, in r²SCAN": {"on a hop in which": "the guest moves 2.19 Å", "guest's nearest atoms' distances, Å": {"Si": [2.21, 2.22, 2.48, 2.56, 2.67, 2.77], "Ta": [2.51, 2.71]}, "guest's Bader charge, e": -1.93, "guest's Bader volume, Å³": 19.9, "guest's moment, μB": 0.0, "relaxation volume, Å³": 21.6, "atoms around the guest (x y z from it, Å)": "Si -1.38 -1.71 0.32; Si 2.15 0.29 -0.48; Si -0.01 1.31 2.10; Ta -1.27 2.17 -0.07; Si -1.13 0.62 -2.21; Si 0.22 -1.49 2.21; Ta 1.35 -2.35 -0.08; Si 1.15 -0.92 -2.35; Ta -2.33 -0.09 2.10; Ta 1.22 1.95 -2.22; Ta 2.47 -0.16 2.08; Ta -1.11 -2.23 -2.21"}, "path": {"about": "Energies here are r²SCAN's with the quicker settings, over form A, which is the lowest with the final ones. These hops can be repeated without end, and each round advances the guest by 2.19 Å along [0 0 1] on average.", "forms": {"A": {"energy, eV": 0.0, "form": "The guest lies off the sites, 1.78 Å from the nearest."}, "B": {"energy, eV": 1.01, "form": "The guest lies off the sites, 1.7 Å from the nearest."}}, "hops": [{"from": "B", "to": "B", "in which": "the guest moves 2.19 Å", "top, eV": 2.18}]}, "run_times": ["r²SCAN relaxation of the perfect supercell, in our DFT code (162 atoms): 145 s on 16 vCPUs (AMD EPYC).", "r²SCAN single points at the full cutoff, on the fine mesh with a search for lower electronic states, and on the coarse mesh, in our DFT code (162 atoms): 936 s on 32 vCPUs (Intel Xeon).", "single points in PBEsol, RPBE, optB86b-vdW, in our DFT code (162 atoms): 394 s on 8 vCPUs (AMD EPYC).", "relaxations of a reference crystal or molecule in each functional, in our DFT code, 8 runs (1 to 9 atoms): 11 to 128 s each on 8 vCPUs (AMD EPYC).", "a search for forms and paths with the learned potential PET-OMat-S 1.0, which only proposes structures (163 atoms): 1,054 s on 8 vCPUs (AMD EPYC).", "a stretch of the search for the lowest path, which is many r²SCAN relaxations and elastic bands, in our DFT code (163 atoms): 191 s on one H100.", "r²SCAN single points at the full cutoff, on the fine mesh with a search for lower electronic states, and on the coarse mesh, in our DFT code, 3 runs (163 atoms): 42 to 53 s each on one H100.", "single points in PBEsol, RPBE, optB86b-vdW, in our DFT code (163 atoms): 26 s on one H100."]}